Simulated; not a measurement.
{"formula": "Mo3PtCuN", "space_group": "P2_13", "property": "plasma frequency and Fermi velocity", "method": {"name": "r²SCAN", "program": "The DFT code and BoltzTraP2 26.3.1", "known_error": "In our tests on 28 metals, its plasma frequencies missed the measured ones by 13% in the median and were mostly too high, most of all in the magnets Fe and FeSn, at 1.7 and 2.6 times the measured."}, "notes": ["BoltzTraP2 interpolated the bands from 292 irreducible k-points. The sums over the Fermi surface are at 300 K, without spin–orbit coupling. The plasma frequency is Drude's, unscreened. All electrons are taken to have one mean free path λ, which isn't calculated. Correlations that make electrons heavier are left out."], "values": {"plasma_frequency_eV": 1.57, "rms_fermi_velocity_1e5_m_per_s": 2.03, "resistivity_times_mean_free_path_1e-16_ohm_m2": 41.8}, "structure": {"cell": {"a": 6.758}, "sites": [["Mo", "12b", 0.0389, 0.1256, 0.8049], ["Pt", "4a", 0.5655, 0.5655, 0.5655], ["Cu", "4a", 0.1855, 0.1855, 0.1855], ["N", "4a", 0.8726, 0.8726, 0.8726]], "relaxed_in": "r²SCAN", "starting_structure": "a guess, made by putting other elements into another crystal's structure, and relaxing or resizing it with learned potentials"}, "ground_state": {"method": "r²SCAN", "program": "dft", "energy_above_hull_meV_per_atom": 0, "magnetic_order": "none"}, "notes_on_the_results": {"notes": ["On their own k-mesh, these sums have 0.30 states per eV and atom at the Fermi level."]}, "run_times": {"this_property": ["r²SCAN single point with band energies, 7 runs (24 atoms, 128 k-points): from 17 s (bands at 22 k-points) to 4.1 min (bands at 320 k-points) on 16 vCPUs (Intel Xeon), summing to 15 min.", "BoltzTraP2, band interpolation and Boltzmann transport, 4 runs (24 atoms, 8 bands): from 3 s (22 irreducible k-points) to 4 s (121 irreducible k-points) on 4 vCPUs (AMD EPYC), summing to 13 s.", "Together these used 4.1 vCPU-hours."]}}